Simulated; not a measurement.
{"formula": "AuGa5Te8", "space_group": "C2", "property": "surface energy and band edges", "of": {"face": "(0 0 1)", "terminations": ["GaTe2, with Te at 1.97 Å and 2 Ga at 2.12 Å beneath it as cut", "Te, with AuGa at 0.13 Å beneath it as cut"]}, "method": {"name": "r²SCAN+rVV10 on a slab", "program": "dft"}, "notes": ["The cut breaks 4.0 Ga–Te (2.61 to 2.71 Å) and 2.0 Au–Te (2.70 Å) bonds per nm², for the two new faces together.", "The slab's two sides differ, so its energy and stress are their means, and any pair of numbers is in the order of the terminations.", "The slab is bare and stoichiometric. A learned potential (PET-OMat) chose its cut.", "The values leave out spin–orbit coupling.", "The remaining notes are on the crystal's structure and ground state.", "The ground state's two gaps alone don't show whether spin–orbit coupling has inverted the bands.", "Without spin–orbit coupling, a narrow gap in r²SCAN+rVV10 of a compound of Sb, Te, Hg or Tl can be too wide as well as too narrow.", "With spin–orbit coupling a gap in r²SCAN+rVV10 is usually too narrow, unless the bands are inverted, so it needn't be nearer the real one than the gap without."], "caution": "Some of these results are doubtful; see the notes after them.", "values": {"mean_surface_energy_J_per_m2": null, "ionisation_energy_eV": null, "electron_affinity_eV": null}, "structure": {"cell": {"a": 8.474, "b": 11.872, "c": 8.479, "beta": 90.29}, "sites": [["Au", "2a", 0, 0, 0], ["Ga", "2a", 0, 0.4861, 0], ["Ga", "2b", 0, 0.0105, 0.5], ["Ga", "2b", 0, 0.4974, 0.5], ["Ga", "4c", 0.2351, 0.2481, 0.2494], ["Te", "4c", 0.0079, 0.6304, 0.2475], ["Te", "4c", 0.0274, 0.1363, 0.7466], ["Te", "4c", 0.2448, 0.868, 0.4825], ["Te", "4c", 0.2492, 0.3596, 0.9846]], "relaxed_in": "r²SCAN+rVV10", "starting_structure": "a guess, made by putting other elements into another crystal's structure, and relaxing or resizing it with learned potentials", "slab": {"atoms": 42, "thickness_A": 25.4, "surface_cell": {"a": 7.29, "b": 7.29, "gamma": 109.0}}}, "ground_state": {"method": "r²SCAN+rVV10", "program": "dft", "energy_above_hull_meV_per_atom": 4, "magnetic_order": "none"}, "notes_on_the_results": {"notes": ["As cut, the slab has an electric field inside, from a polar cut or from charge that passes between its sides, and it wasn't relaxed. Another termination of this face needn't have one. Such a field tilts a slab's levels, and makes its energy depend on its thickness. So its figures are unreliable, and none is given as a value."], "on_the_method": {"known_error": "None applies, since it gives no value."}}, "run_times": {"this_property": ["The learned potential PET-OMat, first guess at the structure, which DFT may not use (14 atoms): 10 s on 4 vCPUs (AMD EPYC).", "The learned potential PET-OMat, screening and relaxations of candidate slabs, 4 runs (at most 128 atoms): from 69 s (1 face) to 5.7 min (16 faces) on 16 vCPUs, summing to 12 min.", "r²SCAN+rVV10 relaxation in a fixed cell, 8 runs (cell with vacuum): from 46 s (28 atoms, 8 k-points, 7 steps) to 8.1 min (84 atoms, 15 k-points, 7 steps) on 16 vCPUs (Intel Xeon), summing to 33 min.", "r²SCAN+rVV10 single point, 30 runs: from 11 s (14 atoms, 4×4×4 k-mesh) to 9.3 min (84 atoms, 32 k-points, cell with vacuum) on 16 vCPUs, summing to 81 min.", "r²SCAN+rVV10 single point with band energies, 2 runs (cell with vacuum): 6.8 min (70 atoms, 12 k-points, bands at 14 k-points) and 7.2 min (42 atoms, 40 k-points, bands at 17 k-points) on 16 vCPUs (Intel Xeon).", "r²SCAN+rVV10 single point with band energies, 2 runs (14 atoms, bands at 1 k-point): 20 s (45 k-points) and 59 s (48 k-points) on 4 vCPUs (Intel Xeon).", "HSE06 single point with band energies (14 atoms, 45 k-points, bands at 2 k-points): 26 s on 32 vCPUs (AMD EPYC).", "HSE06 single point with band energies (14 atoms, 45 k-points, bands at 5 k-points): 64 s on 32 vCPUs (AMD EPYC).", "HSE06 single point, 3 runs (cell with vacuum): from 4.2 min (42 atoms, 4 k-points) to 17 min (56 atoms, 6 k-points) on 16 vCPUs (Intel Xeon), summing to 26 min.", "Together these used 45 vCPU-hours.", "These runs were for 7 cuts of its faces together."]}}